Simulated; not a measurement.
{"reaction": "Al(CH3CH(CH3)O)(CH3)2 + SiF(OSiH3)3 → Al(CH3)2F + Si(OSiH3)3(OCH(CH3)2)", "site": "SiF(OSiH3)3 stands for a fluoride. The surface is silica.", "what": "Exchange. It breaks Al–O and Si–F, and makes Al–F and Si–O.", "abbreviations": {"CH3CH(CH3)O": "isopropoxide"}, "about": "In area-selective deposition, unwanted growth often starts at a few sites or flaws of the surface that should stay bare. This is one first reaction at such a site, of a precursor, a fragment of one, an inhibitor, a co-reactant or a by-product. The second reactant is a small molecule that stands for one site of a surface, and its other groups only cap the bonds that would go on into the solid. It's free in the gas, so it lacks the solid's stiffness, crowding and neighbouring sites, and a cap that bends round and binds can set a value or a trend. Each molecule is taken as a monomer, though some dimerise, as many of Al's do. The entropies and rates are those of two free molecules, so they don't give a chance of sticking to a surface. The reaction was listed by rule, so the same pair may react faster in another way, and its molecules may never have been made. A complex may be held by a cap, and needn't be the lowest. Formulas show which atoms were joined at the start, and no multiple bonds.", "method": {"program": "PySCF 2.15.1, in Gaussian basis sets with density fitting. Elements beyond Kr have scalar-relativistic core potentials, and lighter ones no relativity.", "search": "The learned potential OrbMol-v2 searched each molecule's shapes, conformers and spins. It sought the path from random guesses with the bonds half made, and by drawing the free molecules together, and followed each saddle down on both sides. Isomers of one complex are taken to interconvert freely.", "structures": "The lowest few forms of each molecule and the lowest path's saddles were relaxed in ωB97X-D3(BJ), in def2-TZVP with def2-SVP on C and H. So were that path's intermediates, and the reactants' complex and the deepest one where the potential binds them by over 34 kJ/mol, in one whole spin. That functional also gave the harmonic vibrations (by finite differences), the dipoles, the Mayer bond orders and the Hirshfeld charges, whose free atoms are spherical, spin-restricted Hartree–Fock ones.", "energies": "Single points on those structures in def2-TZVPD, with no counterpoise correction. ωB97M-V is the main method, and each molecule has the spin that is lowest in it. Open shells are unrestricted, and so is a singlet saddle, pair's complex or molecule with a partly filled d shell, where ωB97X-D3(BJ) finds that lower. Those states were tested for stability only in that functional, from which the others start. The d⁰ molecules of Cr, Ru and Os were tested too, unless a doubt says otherwise, but are taken as open shells only where all four functionals prefer that by 8 kJ/mol or more, since exact exchange favours it. Other singlet molecules are restricted and untested. r²SCAN has no exact exchange, and usually puts barriers too low. Spin–orbit coupling is left out, but for the levels of free O, OH and halogen atoms, which are from separate first-order PBE0 runs in our DFT code.", "thermal_terms": "Ideal gases at 1 bar, of rigid rotors with unscaled harmonic vibrations, each in one conformer. The entropy of modes under about 100 cm⁻¹ is damped by Grimme's formula. All the methods share these terms.", "rates": "Transition-state theory from the free reactants over each saddle, with Eckart's tunnelling. That is in series with their meeting, as hard spheres 5 Å across, and with the products' parting, by detailed balance with such a meeting (or for a single product, with its falling apart at kT/h). They're forward rates, in the limit of high pressure, with any complex in a steady state. An error of 10 kJ/mol changes one eightfold at 300 °C. The shared entropies' error can be tenfold too, and isn't in the spread."}, "known_errors": ["Against measurements on small molecules, ωB97M-V missed three of our five marks. Its reaction enthalpies are off by 7 kJ/mol on average (8%) in 27 cases with no transition metal, which passed, and by 20 (24%) in 14 with one, which missed. Its 16 rates of abstraction are off threefold on average, which passed. Its 12 other rates are off twentyfold, and their changes between like cases by 106%, which missed. The worst are its only two of transition metals: Ti(NMe2)4 with NH3 is ten million times too slow, for no known reason, and Fe(CO)4 with H2, which changes spin, 20,000 times too fast. Its 20 activation energies are off by 7 kJ/mol (42%), which missed. In that order CCSD(T), which lacks that Ti case, is off by 6%, 16%, elevenfold, eightfold and 21%. Four more cases have no calculated rate. Nearly all the rates are of silanes and germanes, and none is of Mo, W, Ru, Rh or Ir, nor of an exchange between centres, a silylation, an addition to an oxo or a transfer of O.", "In 47 random cases with a rate, most of them small, a separate search from other random starts gave one over ten times higher in 1 (2%), by 300,000 times, and over ten times lower in 2.", "DFT refines only the potential's lowest saddle for a stage, unless that fails. ", "No site's model was checked against a measurement on a surface. So a small difference between two sites may be chance."], "molecules": {"Al(CH3CH(CH3)O)(CH3)2": {"spin": "singlet", "reacting_bonds": ["Al–O 1.70 Å, order 1.14"], "charges_e": ["Al +0.61"], "dipole_D": 0.99, "symmetry_number": 1}, "SiF(OSiH3)3": {"spin": "singlet", "reacting_bonds": ["Si–F 1.58 Å, order 1.22"], "charges_e": ["Si +0.63"], "dipole_D": 2.32, "symmetry_number": 3}, "Al(CH3)2F": {"spin": "singlet", "reacting_bonds": ["Al–F 1.67 Å, order 1.06"], "charges_e": ["Al +0.65"], "dipole_D": 1.97, "symmetry_number": 2}, "Si(OSiH3)3(OCH(CH3)2)": {"spin": "singlet", "reacting_bonds": ["Si–O 1.62 Å, order 1.22"], "charges_e": ["Si +0.60"], "dipole_D": 1.75, "symmetry_number": 1}}, "reaction_enthalpy_at_298_K_kJ_mol": {"ωB97M-V": -22.4, "PW6B95-D3(BJ)": -21.2, "PBE0-D3(BJ)": -21.6, "r²SCAN-D4": -20.3, "range": "2.1 kJ/mol, 10% of their mean size", "signs": "agree"}, "of_which_zero_point_kJ_mol": 0.0, "reaction_entropy_at_298_K_J_mol_K": -9.0, "ωB97M-V_reaction_free_energy_at_1_bar_kJ_mol": {"100 °C": -19.0, "200 °C": -17.9, "300 °C": -16.8, "400 °C": -15.7}, "paths": [{"whole_spin": "singlet", "tries": 221, "path": "The lowest that one search found. A lower one may exist.", "another_search": "Those tries were in two searches, and the other's path is 3.9 powers of ten slower at 300 °C in ωB97M-V.", "stages": [{"no_barrier": "On the potential the free reactants can fall together into the products' complex with no barrier. ωB97X-D3(BJ) single points at 21 places on that approach, from +5 to -152 kJ/mol over those molecules in their lowest spins, show none over 4 kJ/mol, though one between two of them wouldn't show, and that functional and basis tend to bind more than ωB97M-V does."}], "lowest_complexes_found": [{"what": "the products' complex", "enthalpy_over_the_free_reactants_at_298_K_kJ_mol": {"ωB97M-V": -133.9, "PW6B95-D3(BJ)": -136.2, "PBE0-D3(BJ)": -125.9, "r²SCAN-D4": -129.2, "range": "10.3 kJ/mol, 8% of their mean size", "signs": "agree"}, "entropy_at_298_K_J_mol_K": -241.2, "parting": ["Al–O 1.96 Å, order 0.45", "Si–F 2.74 Å, order 0.07"], "forming": ["Al–F 1.72 Å, order 0.81", "Si–O 1.69 Å, order 0.93"], "charge_on_the_first_reactants_atoms_e": 0.12}, {"what": "the reactants' complex", "enthalpy_over_the_free_reactants_at_298_K_kJ_mol": {"ωB97M-V": -121.0, "PW6B95-D3(BJ)": -123.3, "PBE0-D3(BJ)": -116.3, "r²SCAN-D4": -118.6, "range": "7.0 kJ/mol, 6% of their mean size", "signs": "agree"}, "entropy_at_298_K_J_mol_K": -248.1, "parting": ["Al–O 1.88 Å, order 0.55", "Si–F 1.67 Å, order 0.97"], "forming": ["Al–F 4.14 Å, order 0.00", "Si–O 1.73 Å, order 0.81"], "other_bonds_between_the_two": ["Al–O 1.83 Å, order 0.67"], "charge_on_the_first_reactants_atoms_e": 0.15}]}], "rates": {"caution": "Some of these results are doubtful; see the notes after them.", "no_saddle": "The methods enter only by the reaction's free energy, so their agreement says nothing of the rate's error.", "°C": [100, 200, 300, 400], "log10_rate_constant_cm3_per_molecule_and_s": {"hard spheres": [-9.6, -9.5, -9.5, -9.5]}, "ωB97M-V_log10_chance_per_collision": [0.0, 0.0, 0.0, 0.0], "ωB97M-V_limited_at_300_°C_by": "the reactants' meeting, so this is only a ceiling, and the need to line up can make the real rate far lower", "notes_on_the_results": {"caution": ["The other search's path has a saddle, whose enthalpy in ωB97M-V is -57 kJ/mol over the free reactants, and gives a log10 rate constant of -13.4 at 300 °C. The path here may go through as narrow a pass, whose entropy its ceiling leaves out, so the real rate may be as low as that."]}}, "doubts": ["Some of these results are doubtful; see the notes after them."], "notes_on_the_results": {"doubts": ["The pair has a bound form at -134 kJ/mol in ωB97M-V, far under both the free reactants and the products. Unless only a cap holds that, the molecule may stay on the site instead, or react in another way.", "The other search's path has a saddle, whose enthalpy in ωB97M-V is -57 kJ/mol over the free reactants, and gives a log10 rate constant of -13.4 at 300 °C. The path here may go through as narrow a pass, whose entropy its ceiling leaves out, so the real rate may be as low as that."]}, "run_times": ["search over shapes, conformers and spins, with the learned potential OrbMol-v2, 3 runs (10 to 20 atoms): 19 to 70 s each on 4 vCPUs (AMD EPYC, Intel Xeon).", "ωB97X-D3(BJ) relaxations and vibrations, and single points in four functionals, in PySCF (20 atoms): 726 s on 8 vCPUs (AMD EPYC).", "ωB97X-D3(BJ) relaxations and vibrations, and single points in four functionals, in PySCF, 2 runs (17 to 27 atoms): 857 to 3,395 s each on 16 vCPUs (AMD EPYC).", "ωB97X-D3(BJ) relaxations and vibrations, and single points in four functionals, in PySCF (10 atoms): 127 s on 4 vCPUs (AMD EPYC).", "search over shapes, conformers and spins, with the learned potential OrbMol-v2 (27 atoms): 177 s on 16 vCPUs (AMD EPYC).", "search for a reaction's path, with the learned potential OrbMol-v2, 2 runs (37 atoms): 1,135 to 2,419 s each on 16 vCPUs (AMD EPYC, Intel Xeon).", "ωB97X-D3(BJ) saddle search and vibrations, and single points in four functionals, in PySCF (37 atoms): 6,247 s on 32 vCPUs (AMD EPYC).", "ωB97X-D3(BJ) relaxation of a complex, its vibrations, and single points in four functionals, in PySCF, 4 runs (37 atoms): 5,272 to 6,376 s each on 32 vCPUs (AMD EPYC).", "ωB97X-D3(BJ) single points along a path, in PySCF (37 atoms): 1,273 s on 32 vCPUs (Intel Xeon)."]}